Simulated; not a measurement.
{"formula": "PdIn4Ga", "space_group": "I4_1/amd", "property": "plasma frequency and Fermi velocity", "method": {"name": "r²SCAN", "program": "The DFT code and BoltzTraP2 26.3.1", "known_error": "In our tests on 28 metals, its plasma frequencies missed the measured ones by 13% in the median and were mostly too high, most of all in the magnets Fe and FeSn, at 1.7 and 2.6 times the measured."}, "notes": ["BoltzTraP2 interpolated the bands from 1221 irreducible k-points. The sums over the Fermi surface are at 300 K, without spin–orbit coupling. The plasma frequency is Drude's, unscreened. All electrons are taken to have one mean free path λ, which isn't calculated. Correlations that make electrons heavier are left out."], "structure": {"origin_choice": 2, "cell": {"a": 6.539, "c": 12.973}, "sites": [["Pd", "4a", 0, 0.75, 0.125], ["In", "16f", 0.2397, 0, 0], ["Ga", "4b", 0, 0.25, 0.375]], "relaxed_in": "r²SCAN", "starting_structure": "a guess, made by putting other elements into another crystal's structure, and relaxing or resizing it with learned potentials"}, "values": {"plasma_frequency_eV": 6.28, "rms_fermi_velocity_1e5_m_per_s": 10.4, "resistivity_times_mean_free_path_1e-16_ohm_m2": 13.5, "lowest_plasma_frequency_eV": 6.16, "highest_plasma_frequency_eV": 6.34, "resistivity_times_mean_free_path_along_best_axis_1e-16_ohm_m2": 13.1, "resistivity_times_mean_free_path_along_worst_axis_1e-16_ohm_m2": 14.5}, "ground_state": {"method": "r²SCAN", "program": "dft", "energy_above_hull_meV_per_atom": 0, "magnetic_order": "none"}, "notes_on_the_results": {"notes": ["The plasma frequency is 6.34 eV in the ab plane and 6.16 along c, with a root mean square of 6.28. On their own k-mesh, these sums have 0.32 states per eV and atom at the Fermi level.", "The resistivity times λ is 13.1 × 10⁻¹⁶ Ω m² in the ab plane and 14.5 along c, with a harmonic mean of 13.5."]}, "run_times": {"this_property": ["r²SCAN single point with band energies (12 atoms, 200 k-points, bands at 30 k-points): 20 s on 4 vCPUs (AMD EPYC).", "r²SCAN single point with band energies, 8 runs (12 atoms, 200 k-points): from 13 s (bands at 84 k-points) to 54 s (bands at 1,221 k-points) on 16 vCPUs (AMD EPYC), summing to 3.8 min.", "BoltzTraP2, band interpolation and Boltzmann transport, 5 runs (12 atoms): from 8 s (9 bands, 30 irreducible k-points) to 22 s (10 bands, 1,221 irreducible k-points) on 4 vCPUs (AMD EPYC), summing to 75 s.", "Together these used 67 vCPU-minutes."]}}